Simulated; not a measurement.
{"series": "Adsorption of AlEt3 on hydroxylated (0001) faces of semiconductors", "what_changes": "the compound", "about": "These values are gathered from the members' own records, and the series may have further members that aren't given here. A pair of members is compared in the methods that have both. The methods disagree on it if two put it in opposite orders, each by more than any stated margin, and it's otherwise too close to tell if one is within that margin. Signs are counted likewise. A percentage is null where the mean size is within the margin. Agreement between methods doesn't show that they're right.", "quantities": [{"quantity": "adsorption energy, in eV", "methods_and_checks": ["Plane-wave PAW DFT, with one adsorbate in a periodic slab's cell. A learned potential proposed the poses, r²SCAN+rVV10 relaxed the best, and the other functionals took its lowest structure, which they relaxed again on metals and left as it was elsewhere, so another form may be lower in them. Each value is for the lowest structure found in which the adsorbate stays whole, counted from the clean slab and the free adsorbate, and is negative for binding. A member that reacted in every start, or in effect in its lowest structure, is missing. Reactions weren't searched for and no barrier was calculated, so a member with no remark on a lower product may be only metastable too. Members can also differ in their cell, as each one's coverage shows, and unlike surfaces in their slab's thickness and in how fully they're ended."], "members": [{"member": "4H-SiC(0001), with one OH on each top Si atom", "note": "1.0 per nm²; Al bonded to the surface's O at 2.06 Å; counted from the monomer, though its vapour can be largely dimers; its class is unchecked against measurements", "r²SCAN+rVV10": -0.95, "rev-vdW-DF2": -0.75, "RPBE-D3": -0.69, "HSE06-D3": -0.93, "ωB97M-V": -0.98}, {"member": "GaN(0001), with OH on three in four of the top Ga atoms and H₂O on the rest", "note": "1.0 per nm²; Al bonded to the surface's O at 1.94 Å; counted from a metastable form of the clean slab; counted from the monomer, though its vapour can be largely dimers; the search also met a lower product of a reaction, at -1.92 eV in r²SCAN+rVV10; its class is unchecked against measurements", "r²SCAN+rVV10": -1.34, "rev-vdW-DF2": -1.02, "RPBE-D3": -0.99, "HSE06-D3": -1.29, "ωB97M-V": -1.3}, {"member": "hydroxylated wurtzite ZnO(0001), with 5.6 bridging OH per nm²", "note": "0.9 per nm²; Al bonded to the surface's O at 1.82 Å, with 5 Zn–O bonds of the slab opened; counted from the monomer, though its vapour can be largely dimers; the search also met a lower product of a reaction, at -3.62 eV in r²SCAN+rVV10; its class is unchecked against measurements", "r²SCAN+rVV10": -2.74, "rev-vdW-DF2": -2.32, "RPBE-D3": -2.6, "HSE06-D3": -2.85, "ωB97M-V": -2.65}], "agreement": {"margin": 0.05, "all methods": {"on_each_member's_sign": {"agree": 3, "disagree": 0}, "on_each_pair's_order": {"agree": 3, "disagree": 0}}, "rev-vdW-DF2 against r²SCAN+rVV10": {"on_each_member's_sign": {"agree": 3, "disagree": 0}, "on_each_pair's_order": {"agree": 3, "disagree": 0}, "mean_difference": 0.313, "mean_absolute_difference_as_percent_of_the_mean_size": 18.7, "mean_absolute_difference_in_changes_between_members_as_percent_of_their_mean_size": 12.3}, "RPBE-D3 against r²SCAN+rVV10": {"on_each_member's_sign": {"agree": 3, "disagree": 0}, "on_each_pair's_order": {"agree": 3, "disagree": 0}, "mean_difference": 0.25, "mean_absolute_difference_as_percent_of_the_mean_size": 14.9, "mean_absolute_difference_in_changes_between_members_as_percent_of_their_mean_size": 11.7}, "HSE06-D3 against r²SCAN+rVV10": {"on_each_member's_sign": {"agree": 3, "disagree": 0}, "on_each_pair's_order": {"agree": 3, "disagree": 0}, "mean_difference": -0.0133, "mean_absolute_difference_as_percent_of_the_mean_size": 3.6, "mean_absolute_difference_in_changes_between_members_as_percent_of_their_mean_size": 8.9}, "ωB97M-V against r²SCAN+rVV10": {"on_each_member's_sign": {"agree": 3, "disagree": 0}, "on_each_pair's_order": {"agree": 3, "disagree": 0}, "mean_difference": 0.0333, "mean_absolute_difference_as_percent_of_the_mean_size": 3.2, "mean_absolute_difference_in_changes_between_members_as_percent_of_their_mean_size": 6.7}}}]}